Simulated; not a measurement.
{"formula": "KFePd3O8", "space_group": "Cm", "property": "a calculation that gave no result", "of": {"calculation": "the spins' linear response", "settings": {"transition": "Néel", "functional": "r2SCAN"}}, "method": {"name": "the spins' linear response, for the crystal as relaxed in r²SCAN", "program": "dft"}, "notes": ["The remaining notes are on the crystal's structure and ground state.", "r²SCAN can choose the wrong magnetic order, or give one to a crystal that really has none."], "caution": "The crystal's structure or ground state is in some doubt; see the notes after the results.", "structure": {"cell": {"a": 13.875, "b": 3.061, "c": 9.614, "beta": 131.64}, "sites": [["K", "2a", 0, 0, 0], ["Fe", "2a", 0.3352, 0, 0.1847], ["Pd", "2a", 0.1363, 0, 0.4648], ["Pd", "2a", 0.6585, 0, 0.8148], ["Pd", "2a", 0.851, 0, 0.5296], ["O", "2a", 0.0395, 0, 0.7425], ["O", "2a", 0.2837, 0, 0.9216], ["O", "2a", 0.3489, 0, 0.3963], ["O", "2a", 0.3359, 0, 0.6546], ["O", "2a", 0.6566, 0, 0.3469], ["O", "2a", 0.6105, 0, 0.5679], ["O", "2a", 0.7067, 0, 0.0604], ["O", "2a", 0.9489, 0, 0.2571]], "relaxed_in": "r²SCAN", "starting_structure": "a guess, made by putting other elements into another crystal's structure, and relaxing or resizing it with learned potentials"}, "ground_state": {"method": "r²SCAN", "program": "dft", "energy_above_hull_meV_per_atom": 0, "magnetic_order": "antiferromagnetic"}, "notes_on_the_results": {"notes": ["The calculation in r²SCAN gave no ordering temperature. The response couldn't be completed, as happens where a moment dies on the finer mesh or the state is unstable, so there are no values.", "The remaining notes are on the crystal's structure and ground state.", "The crystal's relaxation moved far from the starting structure.", "Without a U, the gap in r²SCAN of a compound with moments on an open d shell can be several times too narrow."]}, "run_times": {"this_calculation": ["r²SCAN single point (26 atoms, 60 k-points, spin-polarised, light settings): 46 s on 16 vCPUs (Intel Xeon).", "r²SCAN single point with exchange couplings, stopped by an error (26 atoms, 96 k-points, spin-polarised): 23 min on 16 vCPUs (Intel Xeon).", "Together these used 6.4 vCPU-hours."]}}